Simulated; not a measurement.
{"film": "amorphous In–Ga–Zn oxide (In:Ga:Zn = 2:1:3)", "defect": "an oxygen vacancy", "series": "Oxygen vacancies in amorphous In–Ga–Zn oxide (In:Ga:Zn = 2:1:3), from site to site", "method": "Plane-wave PAW DFT in our DFT code, at the one k-point (¼, ¼, ¼) and at the film's own fixed lattice. r²SCAN found the structures, with the middle of a smooth cutoff at 330 eV in the searches and then at 540 eV. HSE06, DD-PBE0 and HISS are single points at those structures, at 510 eV. DD-PBE0 has 1/ε∞ = 0.26 of exact exchange, by the film's calculated ε∞, and HISS is a double range-separated hybrid. An even number of electrons was relaxed without spin, and then tested for a lower magnetic state in r²SCAN, but in the hybrids only at saddles with a narrow gap. \"HSE06, relaxed\" is no single point, but has each structure converged again in HSE06. At each charge DFT relaxed starting structures about the site, and for a full shell that stayed there a learned potential proposed more. The lowest form at the site was taken, which needn't be the lowest in the cell. Where hops were searched, it then settled, step by step, into any lower minimum that it reaches with its electrons kept, either over less than 0.2 eV or, if that minimum is no hop away, by a way no higher than its lowest hop. Values are for the settled form unless they say otherwise. A vacancy lies at that O site of the perfect film which is left over when all O are matched to those by the least movement, so it can move while trapped electrons stay on some of the same metals. An ionised one often settles at another site, and its main level then includes that move. Annealing, which wasn't done, would let an ionised one find lower sites and the glass close up further about it, and so raise its levels. A hop moves an O or H by over 1.5 Å to another site, or changes what an H is bonded to. It keeps any trapped electrons at every minimum and saddle on its way, and in r²SCAN has a barrier back of at least 0.15 eV. Its barrier is r²SCAN's highest saddle over the start, with no zero-point energy or correction for images. Where it has several, those within 0.1 eV of that one were tested too, and some lower ones, as where its prefactor is large. Its rate adds the waiting time over any of them that lengthens the wait by a quarter or more in some method. An untested one may still be the slowest. A rate is along that one way, and counts no time in any minimum but the start. A hop's end may fall further. A single hop may be undone, so these aren't the activation energies of diffusion. Climbing-image nudged elastic bands (NEBs) ran towards the likeliest neighbouring minima. A saddle was sought at each hump, and any that converged was relaxed down both sides, until saddles, or NEBs with no hump, joined the two ends, or a few rounds had run. The lowest hops found are given, with each sort of end in turn. Rates are from harmonic transition-state theory with quantum modes and no thermal expansion, times Skodje and Truhlar's tunnelling factor for a parabolic barrier. A prefactor is one saddle's rate divided by exp(−barrier/kT), so it includes the zero-point energy, which the barrier leaves out. Every method's rate has r²SCAN's prefactor, in which any other mode within 15 cm⁻¹ of zero counts as 15. The modes are the whole cell's, at the lower cutoff. Structures and charges are r²SCAN's. In, Ga and Zn count as bonded to O within 2.65, 2.35 and 2.5 Å, and to H within 2.45, 2.2 and 2.25. A bond to O is broken or made if it passes that by 0.15 Å on both sides. Coordinates are in Å from the O, the vacant site, the H or the middle of two H.", "film's_making": "The film is modelled by 7 cubic, periodic and stoichiometric cells of 162 atoms, with no surface and no hydrogen of their own. A learned potential cooled each from a melt, at 10 K/ps from 1,900 to 700 K, at no pressure. 3 more of this film's cells were dropped for beginning to crystallise. r²SCAN relaxed the cells to zero pressure, though a cube keeps a shear stress of about 1 GPa, and aged them: it put a vacancy (neutral, and +2) or a proton at each O, or a hydride beside each metal atom, relaxed, undid that and relaxed again, and kept any form that was over 0.04 eV lower with no O–O or metal–metal bond. A wider search can still find lower ones. A sputtered or ALD film isn't made so, and its structure may differ.", "known_errors": "At 34 sites r²SCAN's search was repeated with twice the effort and another seed. Of their 50 lowest barriers, 37 stayed within 0.05 eV. The rest moved by a median of 24%, and three several-fold, mostly as the defect began in another form. At the full cutoff and with opposite finite differences, 12 hops' r²SCAN prefactors moved by 0.08 of a decade (root mean square; 20%), but the harmonic approximation itself wasn't tested. Converged again in cells eight times as large, in r²SCAN at the lower cutoff, 61 barriers moved by 0.10 eV (root mean square; 12% of their mean), and most where the defect rearranges the film widely. Nine more had saddles whose filled level lay over r²SCAN's conduction edge or within 0.3 eV of it, and at least four of those ionised. Even with their electrons kept at the defect, the nine fell by 25% on average (17% in HSE06 at those structures), and two by over 75%. At the same structures, 31 r²SCAN barriers differed in VASP by 0.05 eV (root mean square; 6%). Against the RPA at the same structures, 36 barriers of defects with H were on average 12% lower in r²SCAN, and 7 to 8% in HSE06 and DD-PBE0, while HISS's scattered by 12%. For 24 of bare vacancies, the root mean square difference was 5% in HSE06 and DD-PBE0, 10% in r²SCAN and 14% in HISS. ", "lab_check": "We found no measured barrier or rate that is known to be this defect's, so these values are unchecked. Models of films' anneals and transistors' drift that were built on like calculations have missed their tests against measurements.", "cell": {"atoms": "In24 Ga12 Zn36 O90", "side_Å": 12.63, "film's_density_g/cm³": 6.06}, "site": "cell 2, site 155 (InGaZn2), an O that was chosen at random, apart from its cell's others", "charges": [{"charge": "+2", "start": {"vacant_O_site_in_the_perfect_film,_which_isn't_the_chosen_one": {"its_metals_(and_how_many_O_each_has)": "Zn at 1.90 Å (4 O), Zn at 1.99 Å (5 O), In at 2.18 Å (5 O), Ga at 2.19 Å (5 O)", "Bader_charge_e": -1.29, "electron's_potential_energy_over_the_mean_at_O_eV": 0.5}}, "search": "12 relaxations at neighbouring places, 27 NEBs and 28 saddles, after pooling with another search in this cell", "hops": [{"hop": "the vacancy moves", "saddles_on_the_way": 2, "film's_change": {"furthest_move": "O by 1.92 Å", "move_over_0.5_Å": "3 O and 1 Ga", "bonds_broken": "2 Zn–O", "bonds_made": "1 In–O, 1 Ga–O and 3 Zn–O"}, "saddle": {"its_unstable_mode_moves_most": "O", "moving_O's_metals": "Ga at 1.80 Å (4 O), In at 2.00 Å (5 O), Zn at 2.10 Å (5 O)", "atoms_within_3.5_Å_of_the_moving_O_xyz": "O 0.00 0.00 0.00; Ga -1.09 0.35 -1.39; In -0.19 -1.21 1.58; Zn 1.46 1.49 0.23; O 1.42 0.57 2.05; O 1.86 0.72 -1.61; O -1.53 2.11 -0.75; O -2.03 -1.24 -1.71; Zn 2.30 -1.54 -1.32; Zn -1.66 2.55 1.12; O -2.11 -2.21 1.10; O -0.87 0.58 -3.19; O 0.86 -1.86 -2.69", "imaginary_wavenumber_cm⁻¹": 71}, "end": {"metals_about_the_emptied_site": "InGaZn"}, "end_over_the_start_eV": {"r²SCAN": 0.48, "HSE06": 0.51, "DD-PBE0": 0.52, "HISS": 0.54, "HSE06, relaxed": 0.52}, "barrier_eV": {"r²SCAN": 0.68, "HSE06": 0.68, "DD-PBE0": 0.69, "HISS": 0.73, "HSE06, relaxed": 0.69}, "barrier's_range_across_methods": {"eV": 0.05, "percent_of_their_mean": 7}, "zero-point_change_eV": -0.03, "rates": {"100 °C": {"prefactor_THz": 13.0, "log10_of_the_rate_per_second": {"r²SCAN": 3.9, "HSE06": 3.9, "DD-PBE0": 3.8, "HISS": 3.3, "HSE06, relaxed": 3.8}, "range_in_decades": 0.6}, "250 °C": {"prefactor_THz": 12.0, "log10_of_the_rate_per_second": {"r²SCAN": 6.6, "HSE06": 6.5, "DD-PBE0": 6.5, "HISS": 6.1, "HSE06, relaxed": 6.5}, "range_in_decades": 0.5}, "400 °C": {"prefactor_THz": 12.0, "log10_of_the_rate_per_second": {"r²SCAN": 8.0, "HSE06": 8.0, "DD-PBE0": 7.9, "HISS": 7.6, "HSE06, relaxed": 7.9}, "range_in_decades": 0.4}}}, {"hop": "the vacancy moves", "saddles_on_the_way": 3, "film's_change": {"furthest_move": "O by 2.50 Å", "move_over_0.5_Å": "5 O, 2 Ga, 1 Zn and 1 In", "bonds_broken": "1 In–O, 1 Ga–O and 4 Zn–O", "bonds_made": "2 Ga–O and 5 Zn–O"}, "saddle": {"its_unstable_mode_moves_most": "O", "moving_O's_metals": "Zn at 1.96 Å (5 O), In at 2.12 Å (5 O), In at 2.17 Å (5 O)", "atoms_within_3.5_Å_of_the_moving_O_xyz": "O 0.00 0.00 0.00; Zn -1.13 1.24 1.02; In 2.01 -0.24 0.62; In -1.37 -0.57 -1.59; O -2.63 0.48 -0.43; O 1.08 -0.46 2.46; Zn -0.67 -1.54 2.15; O 2.57 -0.10 -1.31; O 0.20 -0.30 -2.91; Ga 1.50 0.98 -2.33; O -1.97 -0.08 2.30; O 0.27 2.56 2.01; O 0.96 2.77 -1.55; Zn 1.24 3.08 0.43", "imaginary_wavenumber_cm⁻¹": 87}, "end": {"metals_about_the_emptied_site": "In2Zn2"}, "end_over_the_start_eV": {"r²SCAN": 0.8, "HSE06": 0.81, "DD-PBE0": 0.82, "HISS": 0.89, "HSE06, relaxed": 0.81}, "barrier_eV": {"r²SCAN": 1.07, "HSE06": 1.1, "DD-PBE0": 1.1, "HISS": 1.14, "HSE06, relaxed": 1.11}, "barrier's_range_across_methods": {"eV": 0.07, "percent_of_their_mean": 6}, "zero-point_change_eV": -0.01, "rates": {"100 °C": {"prefactor_THz": 4.2, "log10_of_the_rate_per_second": {"r²SCAN": -1.8, "HSE06": -2.2, "DD-PBE0": -2.3, "HISS": -2.7, "HSE06, relaxed": -2.3}, "range_in_decades": 0.9}, "250 °C": {"prefactor_THz": 4.3, "log10_of_the_rate_per_second": {"r²SCAN": 2.4, "HSE06": 2.0, "DD-PBE0": 2.0, "HISS": 1.7, "HSE06, relaxed": 2.0}, "range_in_decades": 0.7}, "400 °C": {"prefactor_THz": 4.3, "log10_of_the_rate_per_second": {"r²SCAN": 4.7, "HSE06": 4.4, "DD-PBE0": 4.4, "HISS": 4.1, "HSE06, relaxed": 4.4}, "range_in_decades": 0.5}}}, {"hop": "the vacancy moves", "saddles_on_the_way": 3, "at_the_highest": "a rearrangement on the way", "film's_change": {"furthest_move": "O by 2.31 Å", "move_over_0.5_Å": "9 O, 2 Ga, 3 In and 1 Zn", "bonds_broken": "4 In–O, 1 Ga–O and 4 Zn–O", "bonds_made": "4 In–O, 2 Ga–O and 2 Zn–O"}, "saddle": {"its_unstable_mode_moves_most": "O", "moving_O's_metals": "Zn at 1.85 Å (3 O), Zn at 1.90 Å (4 O), Zn at 1.95 Å (5 O)", "atoms_within_3.5_Å_of_the_moving_O_xyz": "O 0.00 0.00 0.00; Zn -1.79 -0.17 -0.45; Zn 0.85 1.62 -0.50; Zn 1.09 -1.57 0.42; In 0.66 -0.67 -2.73; O 2.02 -1.65 -1.33; O 1.74 1.02 -2.15; O 2.99 -0.06 0.83; O -2.45 -1.93 -0.45; O -2.58 1.47 -1.05; O -0.49 3.08 -0.51; O -0.10 -3.18 0.05; In -0.86 0.55 3.17; O -2.40 1.42 1.95; O 1.73 -1.82 2.40; Zn -2.10 2.73 0.54; O 1.27 1.14 3.04", "imaginary_wavenumber_cm⁻¹": 113}, "end": {"metals_about_the_emptied_site": "In2Zn2"}, "end_over_the_start_eV": {"r²SCAN": 2.04, "HSE06": 2.09, "DD-PBE0": 2.11, "HISS": 2.19, "HSE06, relaxed": 2.09}, "barrier_eV": {"r²SCAN": 2.23, "HSE06": 2.33, "DD-PBE0": 2.35, "HISS": 2.45, "HSE06, relaxed": 2.32}, "barrier's_range_across_methods": {"eV": 0.22, "percent_of_their_mean": 9}, "zero-point_change_eV": -0.01, "rates": {"100 °C": {"prefactor_THz": 17.0, "log10_of_the_rate_per_second": {"r²SCAN": -16.9, "HSE06": -18.3, "DD-PBE0": -18.5, "HISS": -19.9, "HSE06, relaxed": -18.1}, "range_in_decades": 3.0}, "250 °C": {"prefactor_THz": 19.0, "log10_of_the_rate_per_second": {"r²SCAN": -8.2, "HSE06": -9.2, "DD-PBE0": -9.3, "HISS": -10.4, "HSE06, relaxed": -9.1}, "range_in_decades": 2.1}, "400 °C": {"prefactor_THz": 19.0, "log10_of_the_rate_per_second": {"r²SCAN": -3.4, "HSE06": -4.2, "DD-PBE0": -4.3, "HISS": -5.1, "HSE06, relaxed": -4.1}, "range_in_decades": 1.6}}}]}, {"charge": "0", "start": {"vacant_O_site_in_the_perfect_film": {"its_metals_(and_how_many_O_each_has)": "Ga at 1.86 Å (4 O), Zn at 1.99 Å (4 O), Zn at 2.07 Å (4 O), In at 2.24 Å (6 O)", "Bader_charge_e": -1.3, "electron's_potential_energy_over_the_mean_at_O_eV": -0.7}, "trapped_electrons": {"of_the_highest_filled_level": "In with 4 O has 23% (and gains 0.78 e), Zn with 3 O has 12% (and gains 0.25 e)", "closest_of_those_metals": "In–Zn at 2.80 Å, against 3.12 in the perfect film"}}, "search": "13 relaxations at neighbouring places, 27 NEBs and 26 saddles", "ionising": "It can give electrons to the conduction band. In r²SCAN the lowest such way found has its top 0.49 eV over the start. That is only an upper bound, and has no rate, since the band lies well over its true edge at this k-point. That way is lower than any hop that was found at this charge, so in r²SCAN it would probably ionise first.", "hops": [{"hop": "the vacancy moves", "saddles_on_the_way": 3, "film's_change": {"furthest_move": "O by 3.40 Å", "move_over_0.5_Å": "6 O, 1 Ga, 1 In and 1 Zn", "bonds_broken": "3 In–O, 3 Ga–O and 3 Zn–O", "bonds_made": "4 In–O, 2 Ga–O and 4 Zn–O"}, "saddle": {"its_unstable_mode_moves_most": "O", "moving_O's_metals": "Ga at 2.03 Å (4 O), In at 2.05 Å (5 O), In at 2.30 Å (6 O), Zn at 2.48 Å (4 O)", "atoms_within_3.5_Å_of_the_moving_O_xyz": "O 0.00 0.00 0.00; Ga 0.23 1.87 -0.74; In 0.76 -0.20 1.90; In -1.30 -1.89 0.25; Zn -2.27 1.00 -0.01; O -2.41 -0.68 -1.02; O -1.29 -0.99 2.29; O 2.10 1.91 -0.77; O -0.30 1.51 -2.54; O -0.16 -2.35 -2.04; O 2.70 -1.01 -1.24; Ga 1.59 -2.45 -1.35; In -1.55 -0.77 -2.88; O 2.90 -0.03 1.72; Zn -0.56 2.66 2.13", "imaginary_wavenumber_cm⁻¹": 167}, "end": {"trapped_electrons": {"of_the_highest_filled_level": "In with 5 O has 19% (and gains 0.64 e), In with 4 O has 11% (and gains 0.37 e)", "closest_of_those_metals": "In–In at 2.82 Å, against 3.13 in the perfect film"}, "metals_about_the_emptied_site": "In2Ga"}, "end_over_the_start_eV": {"r²SCAN": 0.05, "HSE06": 0.02, "DD-PBE0": 0.02, "HISS": 0.03, "HSE06, relaxed": 0.1}, "barrier_eV": {"r²SCAN": 2.25, "HSE06": 2.45, "DD-PBE0": 2.5, "HISS": 2.84, "HSE06, relaxed": 2.53}, "barrier's_range_across_methods": {"eV": 0.59, "percent_of_their_mean": 23}, "zero-point_change_eV": -0.1, "rates": {"100 °C": {"prefactor_THz": 1100.0, "log10_of_the_rate_per_second": {"DD-PBE0": -18.7, "HISS": -23.3, "HSE06, relaxed": -19.1}, "range_in_decades": 4.7}, "250 °C": {"prefactor_THz": 790.0, "log10_of_the_rate_per_second": {"DD-PBE0": -9.2, "HISS": -12.5, "HSE06, relaxed": -9.5}, "range_in_decades": 3.3}, "400 °C": {"prefactor_THz": 680.0, "log10_of_the_rate_per_second": {"DD-PBE0": -3.9, "HISS": -6.4, "HSE06, relaxed": -4.1}, "range_in_decades": 2.6}}, "notes": ["At the saddle, in r²SCAN and HSE06, the highest filled level lies over the conduction edge or within 0.3 eV of it, so in a larger cell the band may take its electrons.", "At the end, in r²SCAN, the highest filled level lies over the conduction edge or within 0.3 eV of it, so in a larger cell the band may take its electrons."]}], "notes": ["At the start, in r²SCAN, the highest filled level lies over the conduction edge or within 0.3 eV of it, so in a larger cell the band may take its electrons."]}], "note_on_the_runs": "A run of rough relaxations has up to four, with the time of all and the steps of the longest.", "run_times": ["rough r²SCAN relaxations of a search, in our DFT code, 7 runs (161 atoms): 31 to 313 s each on 8 vCPUs (AMD EPYC).", "rough r²SCAN bands, with their saddles and descents, in our DFT code, 54 runs (161 atoms): 75 to 2,270 s each on 8 vCPUs (AMD EPYC, Intel Xeon).", "a rough r²SCAN saddle and its descents, in our DFT code (161 atoms): 338 s on 4 vCPUs (AMD EPYC 9755).", "r²SCAN saddle search and single point, in our DFT code, 5 runs (161 atoms): 183 to 551 s each on 8 vCPUs (AMD EPYC, AMD EPYC 9755, Intel Xeon).", "single points in HSE06, DD-PBE0, HISS, with the search for lower states, in our DFT code, 8 runs (161 atoms): 37 to 95 s each on one H100.", "HSE06 saddle search and single point, in our DFT code, 4 runs (161 atoms): 28 to 37 s each on one H100.", "r²SCAN relaxation and single point, in our DFT code, 4 runs (161 atoms): 143 to 255 s each on 8 vCPUs (AMD EPYC, AMD EPYC 9755, Intel Xeon).", "HSE06 relaxation and single point, in our DFT code, 4 runs (161 atoms): 21 to 24 s each on one H100.", "the whole cell's rough r²SCAN force constants, by finite differences, in our DFT code, 6 runs (161 atoms): 168 to 215 s each on one H100."]}